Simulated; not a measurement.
{"formula": "BaTa(BF4)F6", "space_group": "P2/c", "property": "orbital make-up of the electronic states", "method": {"name": "r²SCAN, with Löwdin's projections of the states", "program": "our DFT code", "known_error": "In our tests on 61 crystals, our DFT code and VASP agreed within 0.05 eV on a centre and 1 point on a share nine times in ten, but another choice of orbitals often changes a share by 10 to 60% of itself, and typically moves a centre by 0.1 eV, or by 0.3 for an early metal's d and 0.7 for a metal's p."}, "notes": ["Our DFT code projects the states on free atoms' orbitals, made orthogonal by Löwdin's method, and our own script averages over energy, so counts and shares are approximate.", "A shell's centre is the mean energy of the middle 80% of its filled states, over all its element's atoms, and its marks are the means around their 10% and 90% points. Its count includes its share of the bonds, so a formally empty shell has one too.", "What a shell has below the lowest energy that is counted, as in the 2s bands of N, O and F, is left out, so its count can be short.", "Energies are from the valence-band top, and states are counted down to −12 eV, or −17 for Ba 5p. A shell may have gaps between its marks, so its centre is a mean and needn't be a level. Weight in a distant band can pull a mark far out, and the centre too.", "The shares of the highest filled and the lowest empty state are means over any states that are degenerate with them. Those within 0.3 eV can differ, since a flatter band nearby can outweigh that state.", "The rest of the states lies in shells that aren't named, such as most elements' outer s, or in no orbital, as between the atoms. Most metals' empty p shells aren't projected on, so their neighbours' counts and shares take in part of that weight.", "The empty d shell of Ba is projected on for the shares, and not for the counts.", "The d shell of Ba is wide enough to take in part of the neighbours' states, so its weight in the filled states can be too high.", "These states are calculated without spin–orbit coupling, which would split Ba 5p and Ta 5d.", "The remaining notes are on the crystal's structure and ground state.", "The gap of a halide in r²SCAN is typically 25 to 35% too narrow, by our tests.", "With spin–orbit coupling a gap in r²SCAN is usually too narrow, so it needn't be nearer the real one than the gap without."], "caution": "The crystal's structure or ground state is in some doubt; see the notes after the results.", "values": {"filled_shells": {"Ba 5p": {"electrons_per_atom": 6.0, "centre_eV": -8.1, "lower_mark_eV": -8.2, "upper_mark_eV": -6.2}, "Ta 5d": {"electrons_per_atom": 2.0, "centre_eV": -3.01, "lower_mark_eV": -3.7, "upper_mark_eV": -2.7}, "B 2p": {"electrons_per_atom": 0.8, "centre_eV": -3.94, "lower_mark_eV": -4.1, "upper_mark_eV": -3.0}, "F 2p": {"electrons_per_atom": 5.6, "centre_eV": -1.63, "lower_mark_eV": -3.9, "upper_mark_eV": -0.3}}, "shares_within_0.3_eV_of_the_valence_band_top_percent": {"F 2p": 99, "the rest": 1}, "shares_within_0.3_eV_of_the_conduction_band_bottom_percent": {"Ta 5d": 73, "F 2p": 21, "Ba 5d": 1, "the rest": 4}, "shares_of_the_highest_filled_state_percent": {"F 2p": 99, "the rest": 1}, "shares_of_the_lowest_empty_state_percent": {"Ta 5d": 74, "F 2p": 20, "Ba 5d": 2, "the rest": 4}}, "structure": {"cell": {"a": 8.903, "b": 9.073, "c": 10.365, "beta": 91.16}, "sites": [["Ba", "4g", 0.2424, 0.1958, 0.0248], ["Ta", "4g", 0.26, 0.3157, 0.4523], ["B", "2e", 0, 0.9368, 0.25], ["B", "2f", 0.5, 0.948, 0.25], ["F", "4g", 0.0423, 0.0263, 0.1463], ["F", "4g", 0.0469, 0.3088, 0.4763], ["F", "4g", 0.1202, 0.1516, 0.7902], ["F", "4g", 0.2206, 0.3039, 0.2686], ["F", "4g", 0.2519, 0.4737, 0.9334], ["F", "4g", 0.2652, 0.1063, 0.467], ["F", "4g", 0.2943, 0.3458, 0.6283], ["F", "4g", 0.3817, 0.038, 0.2062], ["F", "4g", 0.452, 0.14, 0.8518], ["F", "4g", 0.4708, 0.3141, 0.4198]], "relaxed_in": "r²SCAN", "starting_structure": "a guess, made by putting other elements into another crystal's structure, and relaxing or resizing it with learned potentials"}, "ground_state": {"method": "r²SCAN", "program": "our DFT code", "energy_above_hull_meV_per_atom": 0, "magnetic_order": "none"}, "notes_on_the_results": {"notes": ["The highest energy at which Ba 5p holds most of the states is −7.99 eV, and the next band begins 2.35 eV above that.", "The remaining notes are on the crystal's structure and ground state.", "The crystal's relaxation began in space group P-1 with 52 atoms in the primitive cell, and ended within 0.03 Å of the higher symmetry of space group P2/c.", "The ground state's band edges weren't searched for again with spin–orbit coupling, so its gap with that may be too wide."]}, "run_times": {"this_property": ["Our DFT code, r²SCAN single point with density of states, 2 runs (52 atoms, 3×3×3 k-mesh, 252-point k-mesh for the density of states): 4.7 to 5.2 min each on 16 vCPUs (AMD EPYC).", "Of these, the runs added for the analysis of the shells (methods run: r²SCAN) used 75 vCPU-minutes.", "Of these, the runs added for the analysis of the band edges (methods run: r²SCAN) used 84 vCPU-minutes.", "A calculation may also rest on runs that weren't added for it."]}}